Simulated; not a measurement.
{"formula": "RaCrTeO6", "space_group": "C2", "property": "effective masses", "method": {"name": "r²SCAN without spin–orbit coupling or phonons, as the bare bands' conductivity masses, averaged over each edge's carriers at 300 K", "program": "The DFT code and BoltzTraP2 26.3.1"}, "notes": ["A carrier's mass is the harmonic mean over directions.", "The distance to the next band is the least at one k-point, among the states within 0.1 eV of the edge.", "The masses are averaged over magnetic domains.", "The moments are held in their order, which a real crystal may have lost at 300 K. Another order, even of nearly the same energy, can halve or double a heavy mass.", "Values are capped at 50 mₑ. A heavier mass is only rough, and the interpolation's noise can make it far too light.", "The remaining notes are on the crystal's structure and ground state.", "Nearly all the compounds of Ra from which the hull is built are copies of like elements' compounds, so a missing competing phase is likelier than usual.", "r²SCAN can choose the wrong magnetic order, or give one to a crystal that really has none."], "caution": "Some of these results are doubtful; see the notes after them.", "values": {"electron_mass_mₑ": 16, "electron_masses_by_direction_mₑ": {"at 6° from [101]": 6.7, "at 2° from [10−1]": 46, "along b": "over 50"}, "electron_density_of_states_mass_mₑ": 15, "effective_density_of_conduction_states_at_300_K_per_cm3": 1.5e+21, "distance_to_the_next_conduction_band_of_its_spin_eV": 1.31, "hole_mass_mₑ": 6.6, "hole_masses_by_direction_mₑ": {"along b": 5.0, "at 5° from [10−1]": 5.6, "at 12° from [101]": 14}, "hole_density_of_states_mass_mₑ": 7.1, "effective_density_of_valence_states_at_300_K_per_cm3": 4.8e+20, "distance_to_the_next_valence_band_of_its_spin_eV": 0.25}, "structure": {"cell": {"a": 5.231, "b": 8.843, "c": 5.957, "beta": 91.23}, "sites": [["Ra", "2a", 0, 0, 0], ["Cr", "2b", 0, 0.6733, 0.5], ["Te", "2b", 0, 0.3316, 0.5], ["O", "4c", 0.105, 0.4995, 0.6839], ["O", "4c", 0.1962, 0.1942, 0.6844], ["O", "4c", 0.1969, 0.7973, 0.6843]], "relaxed_in": "r²SCAN", "starting_structure": "a guess, made by putting other elements into another crystal's structure, with its cell estimated from like compounds, by learned potentials and a fit to DFT's volumes"}, "ground_state": {"method": "r²SCAN", "program": "dft", "energy_above_hull_meV_per_atom": 46, "magnetic_order": "antiferromagnetic"}, "notes_on_the_results": {"notes": ["Electrons: 6.69 mₑ at 6° from [101], 45.6 at 2° from [10−1] and 69 along b, with a harmonic mean of 16.1. Their density-of-states mass, with all bands and valleys, is 15.4 mₑ. At the edge's own wavevector, the next band of its spin lies 1.38 eV higher. Among the states within 0.1 eV of the edge, that vertical distance falls to about 1.31 eV.", "The gap of these bands, 0.91 eV, is well under HSE06's, 2.86, but HSE06 can overstate the gaps of such compounds, so either may be the nearer.", "The magnetic cell is twice as large as the crystal's primitive cell. That folds the bands, so the next band can be the same one, brought from another wavevector.", "The remaining notes are on the crystal's structure and ground state.", "Without a U, the gap in r²SCAN of a compound with moments on an open d shell can be several times too narrow."], "on_the_method": {"known_error": "We have no test on magnets or on bands as narrow as its electrons' and holes', whose masses depend strongly on the functional, and whose real carriers often hop as small polarons."}}, "run_times": {"this_property": ["r²SCAN single point with band energies, 5 runs (18 atoms, 150 k-points, spin-polarised): from 69 s (bands at 114 k-points) to 5.1 min (bands at 320 k-points) on 16 vCPUs, summing to 18 min.", "BoltzTraP2, band interpolation and Boltzmann transport (18 atoms, 6 bands, 300 irreducible k-points): 3 s on 4 vCPUs (AMD EPYC).", "Together these used 4.8 vCPU-hours."]}}